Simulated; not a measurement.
{"material": "Pnma TiSi(001) on P4₂/mnm TiO₂(110)", "family": "metals on semiconductors and insulators", "design": {"substrate": "TiO2", "film": "TiSi", "fit": 1}, "method": "One abrupt interface between two stoichiometric slabs in vacuum, at 0 K, with the film strained to the substrate. Indices are on the axes of each space group's standard setting. Each crystal was relaxed beforehand in r²SCAN+rVV10 in VASP. The learned potential PET-MAD ranked its faces and endings, and with D3 chose the arrangement, and but for magnetic metals and some other magnets set the film's thinning and inner displacements and each slab's far face, which DFT holds as they are. r²SCAN+rVV10 in our DFT code (PAW, 480 eV, dipole correction) relaxed up to 6 Å on each side of the interface, and the same atoms of each slab alone, for up to three pairs of endings. The values are those of the pair with the highest work of separation less the cost of its two cuts, which is the potential's less what the bare slabs gain in DFT. Band edges are those of the unstrained bulk crystals in HSE06, plus any spin–orbit shift from r²SCAN in VASP, lined up by the atoms' potentials in each slab's middle, and followed to the interface along any field there.", "check_against_measurements": {"summary": "The barriers were compared with published measurements on 249 pairs, whatever face was measured and with a pair's two barriers related by its measured gap, and were 0.45 eV off for electrons and 0.53 for holes (root mean square), with the largest misses on wide gaps. Their differences between two substrates under one metal beat predicting none, though for electrons only narrowly without the gaps of over 5 eV, but those between two metals on one substrate didn't: they were 0.44 eV off against 0.38, though 70% of those measured at 0.2 eV or more had the right sign. The works were compared with those of 62 pairs, mostly from liquid drops on ceramics or glass and then raised by 28% (the median by which the solid metals' calculated surface energies exceed their liquids' measured surface tensions), and were 0.76 J/m² too high on average, most of all on nitrides, SiC and diamond, and their differences were worse than predicting none (1.04 against 0.54 J/m²). The dipole is unchecked. Where two metals' barriers were calculated to differ by 0.65 eV or more, the measured difference was typically a third of that, so a ranking of metals is the calculation's, and may not hold in real contacts. The 25 electron barriers that were calculated at 0.6 eV or less, with 1.5 eV or more for holes, were 0.5 eV too low on average. About a fifth of the library was added after this comparison: most of its magnets, ordered alloys and semimetals, every crystal of over 24 atoms, and those with Pr, Nd or a noble gas. Eleven electron barriers with those metals, seven of them Cr's, were then 0.77 eV off, or 0.43 without Cr on BN, which was 2.2 eV too low. Three more were stopped unfinished.", "properties": {"electron barrier": {"bar": "missed, with an error in a change of substrate of 0.63 eV, against a bar of 0.40 and 1.31 for predicting no change", "least_change_taken_as_resolved": "0.65 eV"}, "hole barrier": {"bar": "missed, with an error in a change of substrate of 0.80 eV, against a bar of 0.40 and 1.71 for predicting no change", "least_change_taken_as_resolved": "0.8 eV"}}, "failed": {"a barrier's change between two metals on one substrate": "an error of 0.44 eV, against a bar of 0.40 and 0.38 for predicting no change", "work of separation": "an error in a change of 1.04 J/m², against a bar of 0.45 and 0.54 for predicting no change"}}, "known_limit": "Against measurements of liquid metals on crystals with a gap, this method's works of separation did worse than predicting no change. They are those of ideal, clean faces, and can be many times the measured ones, above all on diamond, SiC and nitrides.", "warnings": ["Nothing tests how far the two crystals would react in time, or whether this interface could be grown. Other faces, endings or oxygen contents can give very different values."], "caution": "Some of these results are doubtful; see the notes after them.", "substrate": {"formula": "TiO2", "space_group": "P4_2/mnm", "lattice_lengths_A": [4.587, 4.587, 2.957], "face": "(110)", "cells_in_the_ending": 1, "outer_planes_before_relaxing": "O, Ti₂O₂ at 1.3 Å, O at 2.5 Å", "on_the_relaxed_bare_face": "each element's outermost atom lies at a depth of 0.0 Å for O and 1.1 Å for Ti", "hse06_gap_eV": 3.37, "r2scan_rvv10_gap_without_spin_orbit_coupling_eV": 2.21, "spin_orbit_coupling_included": false, "bare_ionisation_energy_eV": 8.07, "bare_electron_affinity_eV": 4.69}, "film": {"formula": "TiSi", "space_group": "Pnma", "lattice_lengths_A": [6.5, 3.627, 4.988], "face": "(001)", "cells_in_the_ending": 1, "outer_planes_before_relaxing": "TiSi, TiSi at 1.2 Å, TiSi at 2.5 Å", "on_the_relaxed_bare_face": "each element's outermost atom lies at a depth of 0.0 Å for Si and 0.1 Å for Ti", "note": "The lattice lengths are the unstrained crystal's, and the bare levels the strained film's.", "bare_work_function_eV": 3.98}, "fit": "4 cells of TiSi(001) on 5 of TiO₂(110), with [100] along [1-10], in 95.9 Å² and 260 atoms; the film is strained by +1.9% and −0.2% in the plane and −0.3% along its normal", "values": {"electron_barrier_eV": 0.4, "hole_barrier_eV": 2.97, "work_of_separation_J_per_m2": 1.47, "shortest_distance_across_A": 1.87, "interface_dipole_eV": -1.12}, "standard_errors": {"electron_barrier_eV": 0.2, "hole_barrier_eV": 0.2, "interface_dipole_eV": 0.2}, "definitions": {"electron_barrier_eV": "The substrate's conduction edge less the Fermi level.", "hole_barrier_eV": "The Fermi level less the substrate's valence edge.", "work_of_separation_J_per_m2": "The energy to part the interface into two relaxed slabs, with the film still strained.", "shortest_distance_across_A": "The shortest distance between an atom of the substrate and one of the film.", "interface_dipole_eV": "How far joining raises the film's levels against the substrate's, from where a common vacuum level puts them.", "standard_errors": "Rough allowances for tied endings, a field in a slab, charge in r²SCAN's bands or a semimetal's gap on the k-mesh. They aren't statistical, and leave out the method's own error."}, "search": ["the learned potential PET-MAD, with D3's dispersion, relaxed 32 placings, and has a work of separation of 1.85 J/m² for this one", "TiO₂ ends, before relaxing and in one cell of its face, in O, Ti₂O₂ at 1.3 Å, O at 2.5 Å", "TiSi ends, before relaxing and in one cell of its face, in TiSi, TiSi at 1.2 Å, TiSi at 2.5 Å"], "other_endings": [], "bonding": "shortest distance across 1.87 Å (Ti–O, the film's atom first); contacts within 1.17 times their covalent radii and 0.7 Å of both atoms' shortest: Ti–O 5.2 per nm² at 1.87–2.14 Å", "structure": {"cell_A": [[0.0, 6.488, 0.0], [-14.787, 0.0, 0.0], [0.0, 0.0, 44.8]], "symbols": "O Ti Ti O O O O Ti Ti O O O O Ti Ti O O O O Ti Ti O O O O Ti Ti O O O O Ti Ti O O O O Ti Ti O O O O Ti Ti O O O O Ti Ti O O O O Ti Ti O O O O Ti Ti O O O O Ti Ti O O O O Ti Ti O O O O Ti Ti O O O O Ti Ti O O O O Ti Ti O O O O Ti Ti O O O O Ti Ti O O O O Ti Ti O O O O Ti Ti O O O O Ti Ti O O O O Ti Ti O O O O Ti Ti O O O O Ti Ti O O O O Ti Ti O O O O Ti Ti O O O O Ti Ti O O O O Ti Ti O O O O Ti Ti O O O O Ti Ti O O O Ti Si Si Ti Ti Si Si Ti Ti Si Si Ti Ti Si Si Ti Ti Si Si Ti Ti Si Si Ti Ti Si Si Ti Ti Si Si Ti Ti Si Si Ti Ti Si Si Ti Ti Si Si Ti Ti Si Si Ti Ti Si Si Ti Ti Si Si Ti Ti Si Si Ti Ti Si Si Ti Ti Si Si Ti Ti Si Si Ti Ti Si Si Ti Ti Si Si Ti", "substrate_atoms": 180, "positions_from_the_learned_potential_A": [[-11.82, 6.48, 6.64], [-11.83, 3.24, 8.09], [-10.33, 0.0, 7.7], [-10.35, 2.03, 7.77], [-10.34, 4.46, 7.77], [-11.83, 0.0, 9.18], [-11.83, 3.24, 9.89], [-11.82, 6.49, 11.03], [-10.35, 3.24, 11.25], [-10.35, 5.19, 11.14], [-10.35, 1.3, 11.14], [-11.83, 3.24, 12.43], [-11.83, 0.0, 13.13], [-11.83, 3.24, 14.4], [-10.35, 0.0, 14.4], [-10.35, 1.97, 14.4], [-10.35, 4.51, 14.4], [-11.83, 0.0, 15.67], [-11.83, 3.24, 16.37], [-11.83, 0.0, 17.64], [-10.35, 3.24, 17.64], [-10.35, 5.22, 17.64], [-10.35, 1.27, 17.64], [-11.83, 3.24, 18.91], [-11.83, 0.0, 19.62], [-11.83, 3.23, 20.87], [-10.35, 6.45, 20.8], [-10.36, 1.96, 20.92], [-10.36, 4.52, 20.89], [-11.83, 6.46, 22.17], [-11.83, 3.3, 22.9], [-11.83, 0.03, 23.98], [-10.27, 3.31, 24.19], [-10.35, 5.28, 24.32], [-10.36, 1.28, 24.2], [-11.76, 3.19, 25.45], [-8.86, 6.48, 6.64], [-8.87, 3.24, 8.09], [-7.38, 0.0, 7.7], [-7.39, 2.03, 7.77], [-7.39, 4.46, 7.77], [-8.87, 0.0, 9.18], [-8.87, 3.24, 9.89], [-8.86, 6.49, 11.03], [-7.39, 3.24, 11.25], [-7.39, 5.19, 11.14], [-7.39, 1.3, 11.14], [-8.87, 3.24, 12.43], [-8.87, 0.0, 13.13], [-8.87, 3.24, 14.4], [-7.39, 0.0, 14.4], [-7.39, 1.97, 14.4], [-7.39, 4.51, 14.4], [-8.87, 0.0, 15.67], [-8.87, 3.24, 16.37], [-8.87, 0.0, 17.64], [-7.39, 3.24, 17.64], [-7.39, 5.22, 17.64], [-7.39, 1.27, 17.64], [-8.87, 3.24, 18.91], [-8.87, 0.0, 19.62], [-8.88, 3.21, 20.84], [-7.4, 6.45, 20.81], [-7.39, 1.96, 20.92], [-7.4, 4.52, 20.89], [-8.88, 6.47, 22.16], [-8.9, 3.3, 22.84], [-8.87, 0.05, 23.99], [-7.4, 3.34, 24.07], [-7.4, 5.3, 24.27], [-7.4, 1.28, 24.18], [-8.78, 3.21, 25.42], [-5.9, 6.48, 6.64], [-5.91, 3.24, 8.09], [-4.42, 0.0, 7.7], [-4.43, 2.03, 7.77], [-4.43, 4.46, 7.77], [-5.91, 0.0, 9.18], [-5.91, 3.24, 9.89], [-5.9, 6.49, 11.03], [-4.44, 3.24, 11.25], [-4.44, 5.19, 11.14], [-4.44, 1.3, 11.14], [-5.91, 3.24, 12.43], [-5.91, 0.0, 13.13], [-5.91, 3.24, 14.4], [-4.44, 0.0, 14.4], [-4.44, 1.97, 14.4], [-4.44, 4.51, 14.4], [-5.91, 0.0, 15.67], [-5.91, 3.24, 16.37], [-5.91, 0.0, 17.64], [-4.44, 3.24, 17.64], [-4.44, 5.22, 17.64], [-4.44, 1.27, 17.64], [-5.91, 3.24, 18.91], [-5.91, 0.0, 19.62], [-5.92, 3.23, 20.84], [-4.44, 6.49, 20.81], [-4.43, 1.96, 20.92], [-4.43, 4.52, 20.88], [-5.91, 6.47, 22.16], [-5.89, 3.3, 22.84], [-5.92, 0.06, 23.99], [-4.53, 3.31, 24.19], [-4.45, 5.28, 24.32], [-4.43, 1.28, 24.2], [-6.01, 3.21, 25.42], [-2.95, 6.48, 6.64], [-2.95, 3.24, 8.09], [-1.46, 0.0, 7.7], [-1.47, 2.03, 7.77], [-1.47, 4.46, 7.77], [-2.96, 0.0, 9.18], [-2.96, 3.24, 9.89], [-2.95, 6.49, 11.03], [-1.48, 3.24, 11.25], [-1.48, 5.19, 11.14], [-1.48, 1.3, 11.14], [-2.96, 3.24, 12.43], [-2.96, 0.0, 13.13], [-2.96, 3.24, 14.4], [-1.48, 0.0, 14.4], [-1.48, 1.97, 14.4], [-1.48, 4.51, 14.4], [-2.96, 0.0, 15.67], [-2.96, 3.24, 16.37], [-2.96, 0.0, 17.64], [-1.48, 3.24, 17.64], [-1.48, 5.22, 17.64], [-1.48, 1.27, 17.64], [-2.96, 3.24, 18.91], [-2.96, 0.0, 19.62], [-2.97, 3.26, 20.86], [-1.49, 6.49, 20.8], [-1.47, 1.96, 20.93], [-1.48, 4.52, 20.9], [-2.96, 6.46, 22.17], [-2.96, 3.3, 22.9], [-2.96, 0.02, 23.98], [-1.52, 3.28, 24.13], [-1.49, 5.26, 24.33], [-1.48, 1.26, 24.18], [-3.03, 3.19, 25.45], [-14.78, 6.48, 6.64], [-14.78, 3.24, 8.09], [-13.29, 0.0, 7.7], [-13.3, 2.03, 7.77], [-13.3, 4.46, 7.77], [-14.79, 0.0, 9.18], [-14.79, 3.24, 9.89], [-14.78, 6.49, 11.03], [-13.31, 3.24, 11.25], [-13.31, 5.19, 11.14], [-13.31, 1.3, 11.14], [0.0, 3.24, 12.43], [0.0, 0.0, 13.13], [0.0, 3.24, 14.4], [-13.31, 0.0, 14.4], [-13.31, 1.97, 14.4], [-13.31, 4.51, 14.4], [0.0, 0.0, 15.67], [0.0, 3.24, 16.37], [0.0, 0.0, 17.64], [-13.31, 3.24, 17.64], [-13.31, 5.22, 17.64], [-13.31, 1.27, 17.64], [0.0, 3.24, 18.91], [0.0, 0.0, 19.62], [-0.01, 3.23, 20.85], [-13.3, 6.47, 20.8], [-13.31, 1.96, 20.93], [-13.31, 4.52, 20.9], [-0.0, 6.45, 22.16], [-0.0, 3.31, 22.92], [-0.0, 0.01, 23.97], [-13.28, 3.28, 24.13], [-13.31, 5.26, 24.33], [-13.32, 1.27, 24.18], [-0.0, 3.17, 25.45], [-0.01, 5.71, 38.07], [-1.86, 4.04, 38.16], [-1.86, 0.87, 37.24], [-0.01, 2.7, 37.03], [-1.86, 4.98, 35.72], [-0.01, 0.3, 35.7], [-0.01, 3.53, 34.62], [-1.85, 1.72, 34.58], [-0.01, 5.91, 33.29], [-1.85, 4.09, 33.22], [-1.85, 0.85, 32.16], [-0.01, 2.66, 32.11], [-1.86, 4.96, 30.81], [-0.01, 0.28, 30.77], [-0.01, 3.54, 29.71], [-1.86, 1.74, 29.67], [-0.0, 5.96, 28.39], [-1.84, 4.15, 28.23], [-1.83, 0.76, 27.26], [-0.0, 2.56, 27.19], [-3.71, 5.71, 38.07], [-5.55, 4.04, 38.16], [-5.55, 0.87, 37.24], [-3.7, 2.7, 37.03], [-5.55, 4.98, 35.72], [-3.7, 0.3, 35.7], [-3.7, 3.53, 34.62], [-5.55, 1.72, 34.58], [-3.7, 5.91, 33.29], [-5.55, 4.09, 33.22], [-5.55, 0.85, 32.16], [-3.71, 2.66, 32.09], [-5.56, 4.95, 30.79], [-3.71, 0.27, 30.75], [-3.7, 3.55, 29.68], [-5.55, 1.74, 29.64], [-3.71, 5.96, 28.35], [-5.54, 4.12, 28.18], [-5.55, 0.79, 27.24], [-3.59, 2.56, 27.15], [-7.4, 5.71, 38.07], [-9.25, 4.04, 38.16], [-9.25, 0.87, 37.24], [-7.4, 2.7, 37.03], [-9.25, 4.98, 35.72], [-7.4, 0.3, 35.7], [-7.4, 3.53, 34.62], [-9.25, 1.72, 34.58], [-7.4, 5.91, 33.29], [-9.25, 4.09, 33.22], [-9.25, 0.85, 32.16], [-7.4, 2.67, 32.07], [-9.24, 4.95, 30.79], [-7.4, 0.28, 30.73], [-7.4, 3.54, 29.62], [-9.25, 1.74, 29.64], [-7.4, 5.96, 28.32], [-9.26, 4.12, 28.18], [-9.25, 0.8, 27.24], [-7.4, 2.64, 26.93], [-11.1, 5.71, 38.07], [-12.95, 4.04, 38.16], [-12.95, 0.87, 37.24], [-11.1, 2.7, 37.03], [-12.95, 4.98, 35.72], [-11.1, 0.3, 35.7], [-11.1, 3.53, 34.62], [-12.94, 1.72, 34.58], [-11.1, 5.91, 33.29], [-12.94, 4.09, 33.22], [-12.94, 0.85, 32.16], [-11.09, 2.66, 32.09], [-12.94, 4.96, 30.81], [-11.09, 0.27, 30.75], [-11.1, 3.55, 29.68], [-12.94, 1.74, 29.67], [-11.09, 5.96, 28.35], [-12.96, 4.15, 28.23], [-12.96, 0.76, 27.26], [-11.21, 2.56, 27.15]], "relaxed_positions_A": [[-11.82, 6.48, 6.64], [-11.83, 3.24, 8.09], [-10.33, 0.0, 7.7], [-10.35, 2.03, 7.77], [-10.34, 4.46, 7.77], [-11.83, 0.0, 9.18], [-11.83, 3.24, 9.89], [-11.82, 6.49, 11.03], [-10.35, 3.24, 11.25], [-10.35, 5.19, 11.14], [-10.35, 1.3, 11.14], [-11.83, 3.24, 12.43], [-11.83, 0.0, 13.13], [-11.83, 3.24, 14.4], [-10.35, 0.0, 14.4], [-10.35, 1.97, 14.4], [-10.35, 4.51, 14.4], [-11.83, 0.0, 15.67], [-11.83, 3.24, 16.37], [-11.83, 0.0, 17.64], [-10.35, 3.24, 17.64], [-10.35, 5.22, 17.64], [-10.35, 1.27, 17.64], [-11.83, 3.24, 18.91], [-11.83, 0.0, 19.62], [-11.83, 3.25, 20.89], [-10.32, 6.49, 20.84], [-10.36, 1.97, 20.92], [-10.36, 4.53, 20.88], [-11.83, 6.46, 22.19], [-11.82, 3.32, 22.91], [-11.84, 0.04, 24.0], [-10.28, 3.32, 24.19], [-10.35, 5.29, 24.33], [-10.37, 1.29, 24.18], [-11.74, 3.18, 25.46], [-8.86, 6.48, 6.64], [-8.87, 3.24, 8.09], [-7.38, 0.0, 7.7], [-7.39, 2.03, 7.77], [-7.39, 4.46, 7.77], [-8.87, 0.0, 9.18], [-8.87, 3.24, 9.89], [-8.86, 6.49, 11.03], [-7.39, 3.24, 11.25], [-7.39, 5.19, 11.14], [-7.39, 1.3, 11.14], [-8.87, 3.24, 12.43], [-8.87, 0.0, 13.13], [-8.87, 3.24, 14.4], [-7.39, 0.0, 14.4], [-7.39, 1.97, 14.4], [-7.39, 4.51, 14.4], [-8.87, 0.0, 15.67], [-8.87, 3.24, 16.37], [-8.87, 0.0, 17.64], [-7.39, 3.24, 17.64], [-7.39, 5.22, 17.64], [-7.39, 1.27, 17.64], [-8.87, 3.24, 18.91], [-8.87, 0.0, 19.62], [-8.87, 3.25, 20.86], [-7.39, 6.49, 20.87], [-7.39, 1.97, 20.91], [-7.39, 4.53, 20.88], [-8.88, 6.48, 22.2], [-8.89, 3.32, 22.85], [-8.88, 0.07, 24.06], [-7.39, 3.35, 24.08], [-7.39, 5.3, 24.31], [-7.39, 1.3, 24.2], [-8.77, 3.2, 25.42], [-5.9, 6.48, 6.64], [-5.91, 3.24, 8.09], [-4.42, 0.0, 7.7], [-4.43, 2.03, 7.77], [-4.43, 4.46, 7.77], [-5.91, 0.0, 9.18], [-5.91, 3.24, 9.89], [-5.9, 6.49, 11.03], [-4.44, 3.24, 11.25], [-4.44, 5.19, 11.14], [-4.44, 1.3, 11.14], [-5.91, 3.24, 12.43], [-5.91, 0.0, 13.13], [-5.91, 3.24, 14.4], [-4.44, 0.0, 14.4], [-4.44, 1.97, 14.4], [-4.44, 4.51, 14.4], [-5.91, 0.0, 15.67], [-5.91, 3.24, 16.37], [-5.91, 0.0, 17.64], [-4.44, 3.24, 17.64], [-4.44, 5.22, 17.64], [-4.44, 1.27, 17.64], [-5.91, 3.24, 18.91], [-5.91, 0.0, 19.62], [-5.91, 3.25, 20.86], [-4.47, 6.49, 20.84], [-4.43, 1.97, 20.91], [-4.43, 4.53, 20.88], [-5.91, 6.48, 22.2], [-5.9, 3.32, 22.85], [-5.91, 0.07, 24.06], [-4.51, 3.32, 24.19], [-4.44, 5.29, 24.33], [-4.42, 1.29, 24.18], [-6.01, 3.2, 25.42], [-2.95, 6.48, 6.64], [-2.95, 3.24, 8.09], [-1.46, 0.0, 7.7], [-1.47, 2.03, 7.77], [-1.47, 4.46, 7.77], [-2.96, 0.0, 9.18], [-2.96, 3.24, 9.89], [-2.95, 6.49, 11.03], [-1.48, 3.24, 11.25], [-1.48, 5.19, 11.14], [-1.48, 1.3, 11.14], [-2.96, 3.24, 12.43], [-2.96, 0.0, 13.13], [-2.96, 3.24, 14.4], [-1.48, 0.0, 14.4], [-1.48, 1.97, 14.4], [-1.48, 4.51, 14.4], [-2.96, 0.0, 15.67], [-2.96, 3.24, 16.37], [-2.96, 0.0, 17.64], [-1.48, 3.24, 17.64], [-1.48, 5.22, 17.64], [-1.48, 1.27, 17.64], [-2.96, 3.24, 18.91], [-2.96, 0.0, 19.62], [-2.96, 3.26, 20.89], [-1.49, 6.49, 20.81], [-1.48, 1.96, 20.93], [-1.48, 4.52, 20.89], [-2.95, 6.46, 22.19], [-2.96, 3.32, 22.91], [-2.95, 0.04, 24.0], [-1.51, 3.3, 24.15], [-1.48, 5.27, 24.33], [-1.47, 1.29, 24.16], [-3.04, 3.18, 25.46], [-14.78, 6.48, 6.64], [-14.78, 3.24, 8.09], [-13.29, 0.0, 7.7], [-13.3, 2.03, 7.77], [-13.3, 4.46, 7.77], [-14.79, 0.0, 9.18], [-14.79, 3.24, 9.89], [-14.78, 6.49, 11.03], [-13.31, 3.24, 11.25], [-13.31, 5.19, 11.14], [-13.31, 1.3, 11.14], [0.0, 3.24, 12.43], [0.0, 0.0, 13.13], [0.0, 3.24, 14.4], [-13.31, 0.0, 14.4], [-13.31, 1.97, 14.4], [-13.31, 4.51, 14.4], [0.0, 0.0, 15.67], [0.0, 3.24, 16.37], [0.0, 0.0, 17.64], [-13.31, 3.24, 17.64], [-13.31, 5.22, 17.64], [-13.31, 1.27, 17.64], [0.0, 3.24, 18.91], [0.0, 0.0, 19.62], [-0.0, 3.25, 20.88], [-13.29, 6.49, 20.81], [-13.31, 1.96, 20.93], [-13.31, 4.52, 20.89], [0.0, 6.45, 22.18], [-0.0, 3.31, 22.92], [-0.0, 0.03, 23.97], [-13.28, 3.3, 24.15], [-13.31, 5.27, 24.33], [-13.31, 1.29, 24.16], [-0.0, 3.17, 25.47], [-0.01, 5.64, 38.11], [-1.85, 3.96, 38.2], [-1.85, 0.8, 37.28], [-0.01, 2.62, 37.06], [-1.85, 4.91, 35.76], [-0.01, 0.23, 35.74], [-0.0, 3.46, 34.66], [-1.85, 1.65, 34.62], [-0.0, 5.84, 33.33], [-1.85, 4.02, 33.25], [-1.85, 0.78, 32.2], [-0.0, 2.58, 32.14], [-1.86, 4.89, 30.84], [-0.0, 0.21, 30.78], [-0.0, 3.47, 29.73], [-1.86, 1.66, 29.68], [-0.0, 5.87, 28.4], [-1.84, 4.03, 28.26], [-1.84, 0.69, 27.26], [-0.0, 2.48, 27.2], [-3.7, 5.64, 38.11], [-5.55, 3.96, 38.2], [-5.55, 0.8, 37.28], [-3.7, 2.62, 37.06], [-5.55, 4.91, 35.76], [-3.7, 0.23, 35.74], [-3.7, 3.46, 34.66], [-5.55, 1.65, 34.62], [-3.7, 5.84, 33.33], [-5.55, 4.02, 33.25], [-5.55, 0.78, 32.2], [-3.7, 2.59, 32.12], [-5.56, 4.87, 30.81], [-3.71, 0.21, 30.76], [-3.7, 3.47, 29.7], [-5.55, 1.65, 29.62], [-3.7, 5.87, 28.36], [-5.53, 4.03, 28.2], [-5.55, 0.73, 27.19], [-3.61, 2.49, 27.15], [-7.4, 5.64, 38.11], [-9.25, 3.96, 38.2], [-9.25, 0.8, 37.28], [-7.4, 2.62, 37.06], [-9.25, 4.91, 35.76], [-7.4, 0.23, 35.74], [-7.4, 3.46, 34.66], [-9.25, 1.65, 34.62], [-7.4, 5.84, 33.33], [-9.25, 4.02, 33.25], [-9.25, 0.78, 32.2], [-7.4, 2.6, 32.09], [-9.23, 4.87, 30.81], [-7.4, 0.21, 30.75], [-7.4, 3.47, 29.63], [-9.24, 1.65, 29.62], [-7.4, 5.9, 28.34], [-9.26, 4.03, 28.2], [-9.25, 0.73, 27.19], [-7.4, 2.58, 26.94], [-11.1, 5.64, 38.11], [-12.94, 3.96, 38.2], [-12.94, 0.8, 37.28], [-11.1, 2.62, 37.06], [-12.94, 4.91, 35.76], [-11.1, 0.23, 35.74], [-11.1, 3.46, 34.66], [-12.94, 1.65, 34.62], [-11.09, 5.84, 33.33], [-12.94, 4.02, 33.25], [-12.94, 0.78, 32.2], [-11.09, 2.59, 32.12], [-12.94, 4.89, 30.84], [-11.08, 0.21, 30.76], [-11.09, 3.47, 29.7], [-12.94, 1.66, 29.68], [-11.09, 5.87, 28.36], [-12.96, 4.03, 28.26], [-12.95, 0.69, 27.26], [-11.19, 2.49, 27.16]], "largest_force_eV_per_A": 0.026}, "notes_on_the_results": {"warnings": ["The Fermi level has reached r²SCAN's own conduction band, whose carriers hold it back, so the barriers are less sure. The edges are read just behind the relaxed atoms."]}, "run_times": ["structure search with the learned potential PET-MAD and D3 (260 atoms): 443 s on 16 vCPUs (AMD EPYC).", "r²SCAN+rVV10 potentials and edges of a bulk crystal in our DFT code (6 atoms): 4 s on 16 vCPUs (AMD EPYC).", "HSE06 band edges of a bulk crystal in our DFT code (6 atoms): 6 s on 16 vCPUs (AMD EPYC).", "r²SCAN+rVV10 relaxation of a slab in our DFT code, 3 runs (80 to 260 atoms): 102 to 2,356 s each on 16 vCPUs (AMD EPYC, Intel Xeon).", "r²SCAN+rVV10 single point of a slab in our DFT code (260 atoms): 295 s on 60 vCPUs (Intel Xeon).", "r²SCAN+rVV10 single point of a slab in our DFT code, 2 runs (80 to 180 atoms): 36 to 218 s each on 16 vCPUs (Intel Xeon)."]}